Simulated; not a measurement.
{"series": "Adsorption of SF6 on wurtzite ZnO(10-10)", "what_changes": "how the surface is ended", "about": "These values are gathered from the members' own records, and the series may have further members that aren't given here. A pair of members is compared in the methods that have both. The methods disagree on it if two put it in opposite orders, each by more than any stated margin, and it's otherwise too close to tell if one is within that margin. Signs are counted likewise. A percentage is null where the mean size is within the margin. Agreement between methods doesn't show that they're right.", "quantities": [{"quantity": "adsorption energy, in eV", "methods_and_checks": ["Plane-wave PAW DFT, with one adsorbate in a periodic slab's cell. A learned potential proposed the poses, r²SCAN+rVV10 relaxed the best, and the other functionals took its lowest structure, which they relaxed again on metals and left as it was elsewhere, so another form may be lower in them. Each value is for the lowest structure found in which the adsorbate stays whole, counted from the clean slab and the free adsorbate, and is negative for binding. A member that reacted in every start, or in effect in its lowest structure, is missing. Reactions weren't searched for and no barrier was calculated, so a member with no remark on a lower product may be only metastable too. Members can also differ in their cell, as each one's coverage shows, and unlike surfaces in their slab's thickness and in how fully they're ended."], "members": [{"member": "bare wurtzite ZnO(10-10)", "note": "0.7 per nm²; F partly bonded to the surface's Zn at 2.46 Å; its class is unchecked against measurements", "r²SCAN+rVV10": -0.39, "rev-vdW-DF2": -0.22, "RPBE-D3": -0.22, "HSE06-D3": -0.3, "ωB97M-V": -0.34}, {"member": "fluorinated wurtzite ZnO(10-10), with 11.9 F per nm²", "note": "0.7 per nm²; no bond to the surface; counted from a metastable form of the clean slab; its class is unchecked against measurements", "r²SCAN+rVV10": -0.37, "rev-vdW-DF2": -0.2, "RPBE-D3": -0.17, "HSE06-D3": -0.26, "ωB97M-V": -0.32}, {"member": "hydroxylated wurtzite ZnO(10-10), with 3.0 terminal OH, 3.0 bridging OH and 3.0 H₂O per nm²", "note": "0.7 per nm²; no bond to the surface; its class is unchecked against measurements", "r²SCAN+rVV10": -0.34, "rev-vdW-DF2": -0.22, "RPBE-D3": -0.25, "HSE06-D3": -0.27, "ωB97M-V": -0.31}], "agreement": {"margin": 0.05, "all methods": {"on_each_member's_sign": {"agree": 3, "disagree": 0}, "on_each_pair's_order": {"agree": 0, "disagree": 0, "too_close_to_tell": 3}}, "rev-vdW-DF2 against r²SCAN+rVV10": {"on_each_member's_sign": {"agree": 3, "disagree": 0}, "on_each_pair's_order": {"agree": 0, "disagree": 0, "too_close_to_tell": 3}, "mean_difference": 0.153, "mean_absolute_difference_as_percent_of_the_mean_size": 41.8, "mean_absolute_difference_in_changes_between_members_as_percent_of_their_mean_size": null}, "RPBE-D3 against r²SCAN+rVV10": {"on_each_member's_sign": {"agree": 3, "disagree": 0}, "on_each_pair's_order": {"agree": 0, "disagree": 0, "too_close_to_tell": 3}, "mean_difference": 0.153, "mean_absolute_difference_as_percent_of_the_mean_size": 41.8, "mean_absolute_difference_in_changes_between_members_as_percent_of_their_mean_size": null}, "HSE06-D3 against r²SCAN+rVV10": {"on_each_member's_sign": {"agree": 3, "disagree": 0}, "on_each_pair's_order": {"agree": 0, "disagree": 0, "too_close_to_tell": 3}, "mean_difference": 0.09, "mean_absolute_difference_as_percent_of_the_mean_size": 24.5, "mean_absolute_difference_in_changes_between_members_as_percent_of_their_mean_size": null}, "ωB97M-V against r²SCAN+rVV10": {"on_each_member's_sign": {"agree": 3, "disagree": 0}, "on_each_pair's_order": {"agree": 0, "disagree": 0, "too_close_to_tell": 3}, "mean_difference": 0.0433, "mean_absolute_difference_as_percent_of_the_mean_size": 11.8, "mean_absolute_difference_in_changes_between_members_as_percent_of_their_mean_size": null}}}]}